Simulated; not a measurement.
{"subject": "Segregation of F to the Σ7 (0001) twist boundary of Ru (hcp)", "series": ["Guests at the Σ7 (0001) twist boundary of Ru (hcp), in which the guest changes", "F at the grain boundaries of Ru (hcp), in which the boundary changes", "F at the Σ7 (0001) twist boundary of hcp metals, in which the host changes"], "method": "Plane-wave PAW r²SCAN, at a cutoff of 570 eV, with no spin–orbit coupling, zero-point energy or entropy. The periodic cell has 252 sites and one guest for every 1.33 nm² of the boundary, 12.4 Å from its images. Its size is fixed, and its second boundary, whose atoms are held, is 12.9 Å away. The learned potential PET-MAD proposed forms at the boundary from 55 starts. r²SCAN relaxed 6 of those forms, mostly the likeliest to be lowest. The perfect crystal, in a cell of 96 sites, was searched likewise. The starts had the guest both on sites and in holes, and an atom that it replaces goes to the perfect crystal. A guest beside a vacancy wasn't tried, and a large one may lie lower there. Relaxations ran to 0.015 eV/Å, looser than the program's default, on 4 k-points with a Gaussian smearing of 0.25 eV. Each energy is a single point on 20 k-points, at a smearing of 0.15 eV, with a search for lower electronic states, extrapolated to no smearing. In those the program solves a few k-points and interpolates to the rest, which isn't its default, and the search's trials take a coarser mesh. The other cells' meshes are about as dense. The other methods are such single points on r²SCAN's lowest structures, scaled to their own volume of Ru: PBEsol (510 eV, lengths × 0.9954) and RPBE (510 eV, lengths × 1.0116). Neighbours are an element's atoms up to 1.25 times as far as its nearest. A segregation energy is a form's energy less that of the guest's lowest form in the perfect crystal, so a negative one means that the boundary binds it. Whether the guest would dissolve or precipitate isn't tested.", "known_errors": "In our tests on 14 cases in metals, twice the area moved the lowest segregation energy by 0.04 eV on average (6% of the mean size, and at most 0.20 eV), and the change in the work of separation by 0.05 eV on average (5% of the mean size, and at most 0.39 eV). Harder searches on other potentials found a form over 0.05 eV lower, in the bulk or at the boundary, in none of 40 random cases, and on the faces in 1 of 40.", "lab_check": "This sort missed its lab check, of segregation energies in metals. Differences between guests' enthalpies in one metal were off by 0.43 eV, or 139% of their measured size. The median of three of our higher-energy boundaries stood for a polycrystal. Ours is the lowest site's energy at 0 K, while a measurement is made hot, and averages over many sites.", "clean_boundary": {"method": "r²SCAN", "crystal": "hcp", "sigma": 7, "disorientation_deg": 21.79, "energy_J_m2": 1.159, "excess_volume_A": 0.14, "work_of_separation_J_m2": 4.52, "roomiest_hole_radius_A": 1.98, "roomiest_hole_radius_in_the_bulk_A": 1.89, "repeat_in_coincidence_cells": 1, "found_by": "A search of 5,149 trials on interatomic potentials, ranked by the learned PET-MAD, varied the grains' slide, the boundary's number of atoms and its repeat, at the crystal's composition. r²SCAN relaxed the lowest candidates, and this is the lowest of those that ended soundly, or the simplest that ties with it. Another form lies within 3% of its energy."}, "in_the_perfect_crystal": [{"form": "in place of Ru", "r²SCAN": {"site_without_the_guest": {"neighbours": "12 Ru at a mean 2.67 Å", "Voronoi_volume_A3": 13.5}, "guest_off_that_site_A": 0.73, "guest_to_neighbours_A": {"Ru": [2.14, 2.15, 2.15]}, "guest_Voronoi_volume_A3": 13.5, "largest_move_of_the_host_A": 0.06, "guest_Bader_charge_e": -0.68}}, {"form": "interstitial", "r²SCAN": {"nearest_site_of_the_clean_cell_A": 1.68, "guest_to_neighbours_A": {"Ru": [1.99, 1.99, 1.99, 2.32, 2.32, 2.32]}, "guest_Voronoi_volume_A3": 9.9, "largest_move_of_the_host_A": 0.3, "guest_Bader_charge_e": -0.73, "above_the_lowest_eV": 1.62}}], "at_the_boundary": [{"form": "in place of Ru, 0.8 Å from the plane (the roomiest site)", "such_places_per_nm2": 13.54, "r²SCAN": {"site_without_the_guest": {"neighbours": "10 Ru at a mean 2.65 Å", "Voronoi_volume_A3": 14.1}, "guest_off_that_site_A": 0.77, "guest_to_neighbours_A": {"Ru": [2.08, 2.28, 2.33]}, "guest_Voronoi_volume_A3": 14.7, "largest_move_of_the_host_A": 0.14, "guest_Bader_charge_e": -0.71, "segregation_energy_eV": -1.61}}, {"form": "in place of Ru, 0.8 Å from the plane", "such_places_per_nm2": 13.54, "r²SCAN": {"site_without_the_guest": {"neighbours": "12 Ru at a mean 2.71 Å", "Voronoi_volume_A3": 14.0}, "guest_off_that_site_A": 0.84, "guest_to_neighbours_A": {"Ru": [2.09, 2.21, 2.23]}, "guest_Voronoi_volume_A3": 14.4, "largest_move_of_the_host_A": 0.15, "guest_Bader_charge_e": -0.71, "segregation_energy_eV": -1.05}}, {"form": "interstitial, 0.3 Å from the plane", "such_places_per_nm2": 2.26, "r²SCAN": {"nearest_site_of_the_clean_cell_A": 1.82, "guest_to_neighbours_A": {"Ru": [2.07, 2.07, 2.07, 2.32, 2.32, 2.32]}, "guest_Voronoi_volume_A3": 10.8, "largest_move_of_the_host_A": 0.26, "guest_Bader_charge_e": -0.73, "segregation_energy_eV": -0.64}}, {"form": "in place of Ru, 0.8 Å from the plane", "such_places_per_nm2": 4.51, "r²SCAN": {"site_without_the_guest": {"neighbours": "12 Ru at a mean 2.69 Å", "Voronoi_volume_A3": 13.8}, "guest_off_that_site_A": 0.89, "guest_to_neighbours_A": {"Ru": [2.14, 2.15, 2.21]}, "guest_Voronoi_volume_A3": 14.0, "largest_move_of_the_host_A": 0.14, "guest_Bader_charge_e": -0.7, "segregation_energy_eV": -0.61}}, {"form": "in place of Ru, 4.0 Å from the plane (the tightest site)", "such_places_per_nm2": 4.51, "r²SCAN": {"site_without_the_guest": {"neighbours": "12 Ru at a mean 2.66 Å", "Voronoi_volume_A3": 13.3}, "guest_off_that_site_A": 0.69, "guest_to_neighbours_A": {"Ru": [2.14, 2.14, 2.14]}, "guest_Voronoi_volume_A3": 13.3, "largest_move_of_the_host_A": 0.06, "guest_Bader_charge_e": -0.68, "segregation_energy_eV": -0.31}}, {"form": "interstitial, 0.5 Å from the plane", "such_places_per_nm2": 13.54, "r²SCAN": {"nearest_site_of_the_clean_cell_A": 1.67, "guest_to_neighbours_A": {"Ru": [1.99, 2.02, 2.04, 2.15, 2.41]}, "guest_Voronoi_volume_A3": 10.7, "largest_move_of_the_host_A": 0.35, "guest_Bader_charge_e": -0.71, "segregation_energy_eV": -0.26}}], "lowest_form": {"segregation_energy_eV": {"r²SCAN": -1.61, "PBEsol": -1.56, "RPBE": -1.51}, "agreement": "The methods agree on the sign. In r²SCAN, PBEsol and RPBE the boundary binds the guest. They span 0.10 eV, or 6% of the largest."}, "cohesion": {"method": "The cell is parted at the weakest cut that was found for the clean boundary (others may be as weak) by 13 Å of vacuum, with a dipole correction, and relaxed. The change in the work of separation is the guest's energy on the faces less that in its lowest form at the boundary (Rice and Wang's measure), so a positive one strengthens it and a negative one embrittles it. This is ideal brittle parting, with no plasticity, and it matters only as far as the guest gathers there. r²SCAN relaxed 6 of the potential's forms on the faces.", "lab_check": "This sort passed its lab check, of the sign of a guest's effect on cohesion in metals. Most of those measurements are loose, and the size of the change is unchecked.", "with_the_guest_in_its_lowest_form_on_or_just_under_either_face": {"form": "added, 1.6 Å beyond the outermost plane of a face", "r²SCAN": {"guest_to_neighbours_A": {"Ru": [2.26, 2.26, 2.26]}, "largest_move_of_the_host_A": 0.05, "guest_Bader_charge_e": -0.68, "change_in_work_function_eV": 0.09, "segregation_energy_eV": -5.04}, "change_in_work_of_separation_eV_per_guest": {"r²SCAN": -3.43, "PBEsol": -3.71, "RPBE": -3.45}, "at_this_coverage": {"r²SCAN": {"J_m2": -0.41, "percent_of_the_clean_work": -9.1}}, "agreement": "The methods agree on the sign. In r²SCAN, PBEsol and RPBE it lowers the work of separation of the boundary. They span 0.28 eV, or 8% of the largest."}, "with_the_guest_left_where_that_cut_finds_it": {"form": "1.4 Å beyond the outermost plane of a face, with one Ru site left empty 2.2 Å away", "r²SCAN": {"site_without_the_guest": {"neighbours": "9 Ru at a mean 2.66 Å"}, "guest_off_that_site_A": 2.24, "guest_to_neighbours_A": {"Ru": [2.08, 2.09]}, "largest_move_of_the_host_A": 0.1, "guest_Bader_charge_e": -0.66, "change_in_work_function_eV": 0.01, "segregation_energy_eV": -3.77}, "change_in_work_of_separation_eV_per_guest": {"r²SCAN": -2.16, "PBEsol": -2.28, "RPBE": -2.31}, "at_this_coverage": {"r²SCAN": {"J_m2": -0.26, "percent_of_the_clean_work": -5.8}}, "agreement": "The methods agree on the sign. In r²SCAN, PBEsol and RPBE it lowers the work of this parting, which isn't the easiest. They span 0.15 eV, or 6% of the largest."}}, "structure": {"about": "The lowest form at the boundary, relaxed in r²SCAN, in Å, from the guest outwards. The boundary is normal to z.", "cell": [[12.392, 0.0, 0.0], [-6.196, 10.732, 0.0], [0.0, 0.0, 25.844]], "atoms": "F 0.00 0.00 0.00; Ru -0.06 -0.15 2.07; Ru 2.15 -0.65 -0.37; Ru 1.30 1.89 -0.38; Ru 0.93 0.36 -2.49; Ru 0.37 -2.79 -0.32; Ru -1.44 2.54 -0.33; Ru -0.84 -1.66 -2.43; Ru -1.72 0.87 -2.41; Ru -3.20 0.39 -0.30; Ru -2.37 -2.23 -0.25; Ru 0.82 2.46 2.00; Ru 2.60 0.39 1.97; Ru -1.87 1.84 2.01; Ru 1.74 -2.19 1.90; Ru -2.70 -0.65 1.99; Ru -0.93 -2.71 1.95; Ru 1.79 -2.18 -2.48; Ru 0.04 2.91 -2.42; Ru 3.87 1.40 -0.27; Ru 1.14 0.89 4.06; Ru 3.59 -0.13 -2.45; Ru 3.01 -3.16 -0.34; Ru -3.48 -1.15 -2.41; Ru -1.53 0.35 4.10; Ru 2.71 2.43 -2.46; Ru 0.26 -1.69 4.07; Ru 0.33 4.45 -0.33; Ru -0.57 -0.14 -4.55; Ru -1.39 -4.67 -0.37; Ru 4.75 -1.09 -0.37; Ru 0.05 -4.23 -2.45; Ru 2.97 3.93 -0.34; Ru -0.93 4.44 1.97; Ru -2.64 3.44 -2.43; Ru 3.51 2.92 1.99; Ru -4.45 1.39 1.93; Ru -0.65 2.92 4.08; Ru -4.12 2.92 -0.33; Ru 2.10 -0.65 -4.57; Ru 4.34 -1.73 2.01; Ru 1.21 1.90 -4.58; Ru 2.90 -1.16 4.08; Ru -2.62 -3.71 -2.43; Ru 0.82 -4.69 2.02; Ru -3.59 -3.19 1.99; Ru -4.39 1.39 -2.47; Ru -4.92 -1.74 -0.35; Ru -2.39 -2.19 4.12; Ru 0.32 -2.69 -4.56; Ru -1.45 2.41 -4.56; Ru 1.26 -5.27 -0.38; Ru -2.31 4.94 -0.27; Ru -2.33 -2.18 -4.53; Ru -3.21 0.37 -4.55; Ru 1.74 4.96 1.91; Ru 5.26 0.86 1.97; Ru 2.03 3.43 4.07; Ru -3.60 3.98 1.98; Ru 4.45 -2.68 -2.44; Ru 3.79 1.39 4.12; Ru -3.29 2.42 4.09; Ru 1.80 4.97 -2.48; Ru -4.17 -0.14 4.09; Ru 3.51 -4.23 1.98; Ru -5.39 -1.09 2.00; Ru 2.03 -3.71 4.08; Ru -5.82 0.86 -0.32; Ru -0.65 -4.23 4.08; Ru -1.86 -5.31 2.00; Ru 2.71 -4.73 -2.44; Ru 3.87 1.40 -4.55; Ru -0.03 -0.15 6.22; Ru 2.98 -3.20 -4.56; Ru 0.32 4.46 -4.55; Ru 4.76 -1.16 -4.57; Ru 0.85 2.41 6.21; Ru 5.59 -3.72 -0.37; Ru 2.98 3.95 -4.56; Ru -1.45 -4.74 -4.57; Ru 6.26 -0.66 -2.43; Ru 2.62 0.37 6.20; Ru -1.80 1.90 6.22; Ru 0.90 0.36 -6.71; Ru 1.74 -2.19 6.18; Ru -4.10 2.92 -4.55; Ru -2.69 -0.66 6.21; Ru -0.91 -2.70 6.20; Ru -2.39 4.97 4.12; Ru 5.54 -0.65 4.08; Ru -4.98 -1.68 -4.56; Ru -0.87 -1.68 -6.72; Ru -1.75 0.89 -6.70; Ru 4.69 -3.23 4.07; Ru -5.29 3.94 -2.43; Ru -3.29 -4.74 4.08; Ru 1.21 -5.26 -4.57; Ru -2.33 4.97 -4.54; Ru 1.79 -2.18 -6.72; Ru 0.02 2.93 -6.69; Ru -6.17 3.42 2.02; Ru -5.94 1.89 4.08; Ru -5.87 0.88 -4.55; Ru 6.22 -3.73 2.02; Ru 3.56 -0.14 -6.72; Ru 2.68 2.42 -6.72; Ru -6.81 3.43 -0.36; Ru -3.52 -1.16 -6.70; Ru -7.04 1.89 -2.44; Ru -0.91 4.46 6.21; Ru 3.51 2.92 6.20; Ru -4.46 1.39 6.19; Ru 4.39 -1.68 6.22; Ru -3.57 -3.21 6.21; Ru 0.85 -4.74 6.22; Ru 5.34 -5.26 -2.44; Ru -5.04 4.47 4.09; Ru 0.03 -4.23 -6.71; Ru -2.64 3.44 -6.72; Ru -2.64 -3.71 -6.72; Ru 1.74 4.96 6.19; Ru 5.63 -3.72 -4.57; Ru -4.41 1.39 -6.73; Ru -3.57 3.95 6.21; Ru 7.11 -3.22 -2.43; Ru 5.28 0.88 6.20; Ru -5.35 -1.16 6.22; Ru 3.51 -4.23 6.20; Ru -1.80 -5.26 6.21; Ru 1.16 0.89 8.35; Ru 4.44 -2.69 -6.71; Ru -1.49 0.36 8.36; Ru 0.28 -1.68 8.37; Ru 1.79 4.97 -6.74; Ru 2.68 -4.74 -6.72; Ru 7.35 -2.68 4.08; Ru -0.60 -0.14 -8.83; Ru -6.76 3.44 -4.57; Ru -0.62 2.92 8.36; Ru 2.93 -1.16 8.36; Ru -2.38 -2.19 8.38; Ru 2.08 -0.66 -8.85; Ru 1.20 1.89 -8.85; Ru 6.23 -0.65 -6.71; Ru 0.30 -2.69 -8.84; Ru 2.05 3.44 8.36; Ru 6.46 -5.27 4.08; Ru -1.46 2.43 -8.85; Ru -3.27 2.41 8.37; Ru 3.82 1.39 8.38; Ru 8.32 -4.22 -0.34; Ru -4.15 -0.14 8.37; Ru -2.35 -2.18 -8.80; Ru 2.05 -3.72 8.36; Ru -0.62 -4.23 8.35; Ru -5.30 3.94 -6.71; Ru -3.24 0.36 -8.84; Ru -7.95 4.47 -2.43; Ru -6.22 3.43 6.22; Ru 6.17 -3.72 6.22; Ru -7.70 3.93 4.08; Ru 3.85 1.39 -8.80; Ru 2.95 -3.21 -8.84; Ru 0.30 4.47 -8.84; Ru -7.06 1.90 -6.72; Ru -2.38 4.97 8.38; Ru 5.33 -5.25 -6.72; Ru 5.58 -0.65 8.36; Ru 4.74 -1.15 -8.84; Ru 4.70 -3.21 8.35; Ru 2.95 3.94 -8.84; Ru -1.46 -4.72 -8.84; Ru -3.27 -4.74 8.36; Ru -4.11 2.92 -8.84; Ru 7.10 -3.21 -6.71; Ru -4.99 -1.69 -8.84; Ru 8.29 -4.23 -4.56; Ru 1.20 -5.27 -8.84; Ru -2.35 4.97 -8.80; Ru -5.92 1.90 8.37; Ru 0.01 -0.14 10.49; Ru -5.89 0.89 -8.84; Ru -5.03 4.46 8.35; Ru 0.87 2.43 10.49; Ru -1.79 1.89 10.49; Ru 1.76 -2.19 10.45; Ru 2.65 0.36 10.49; Ru -2.67 -0.66 10.49; Ru -0.90 -2.69 10.49; Ru 0.86 0.30 -10.91; Ru -1.82 0.93 -10.91; Ru -0.90 -1.66 -10.94; Ru 5.59 -3.72 -8.84; Ru 0.07 2.94 -10.91; Ru -7.95 4.46 -6.71; Ru 1.77 -2.19 -11.00; Ru -0.90 4.47 10.49; Ru -4.44 1.39 10.45; Ru 3.52 2.92 10.49; Ru 7.36 -2.69 8.35; Ru 4.41 -1.69 10.49; Ru 3.56 -0.14 -10.94; Ru 2.65 2.40 -10.94; Ru -3.54 -3.21 10.49; Ru 0.87 -4.72 10.49; Ru -3.55 -1.18 -10.94; Ru -6.80 3.44 -8.85; Ru 0.07 -4.22 -10.91; Ru 1.76 4.97 10.45; Ru -3.54 3.94 10.49; Ru -2.64 3.44 -10.94; Ru 5.30 0.89 10.49; Ru 6.47 -5.26 8.36; Ru -5.33 -1.15 10.49; Ru 3.52 -4.24 10.49; Ru -2.64 -3.72 -10.94; Ru -1.79 -5.27 10.49; Ru -4.43 1.39 -11.00; Ru -7.69 3.94 8.35; Ru 4.38 -2.64 -10.91; Ru 1.77 4.97 -11.00; Ru 2.65 -4.76 -10.94; Ru 6.27 -0.64 -10.91; Ru -1.45 0.30 12.56; Ru -6.19 3.43 10.49; Ru 1.23 0.93 12.56; Ru 0.30 -1.66 12.59; Ru 6.21 -3.72 10.49; Ru -5.33 3.88 -10.91; Ru 8.28 -4.23 -8.84; Ru -0.66 2.94 12.56; Ru 2.96 -1.18 12.59; Ru -2.36 -2.19 12.65; Ru -7.09 1.92 -10.94; Ru 2.05 3.44 12.59; Ru -3.24 2.40 12.59; Ru 5.30 -5.24 -10.94; Ru -4.15 -0.14 12.59; Ru -0.66 -4.22 12.56; Ru 2.05 -3.72 12.59; Ru 3.84 1.39 12.65; Ru 7.06 -3.28 -10.91; Ru 5.54 -0.64 12.56; Ru -2.36 4.97 12.65; Ru 4.74 -3.28 12.56; Ru -3.24 -4.76 12.59; Ru -5.89 1.92 12.59; Ru -4.97 4.51 12.56; Ru -8.01 4.51 -10.91; Ru 7.42 -2.64 12.56; Ru 6.50 -5.24 12.59; Ru -7.65 3.88 12.56"}, "run_times": ["relaxations with the learned potential PET-MAD, which propose the guest's sites, 4 runs (96 to 252 atoms): 73 to 620 s each on 16 vCPUs (AMD EPYC, Intel Xeon).", "r²SCAN relaxation, 6 runs (96 to 97 atoms): 98 to 581 s each on 8 vCPUs (AMD EPYC).", "r²SCAN single point, with a search for lower electronic states, in the DFT code, 3 runs (96 to 97 atoms): 32 to 35 s each on one H200.", "PBEsol stresses of the perfect crystal, for its lattice, in the DFT code (2 atoms): 13 s on 16 vCPUs (AMD EPYC).", "PBEsol single point, with a search for lower electronic states, in the DFT code, 2 runs (96 atoms): 569 to 677 s each on 8 vCPUs (AMD EPYC).", "RPBE stresses of the perfect crystal, for its lattice, in the DFT code (2 atoms): 13 s on 16 vCPUs (AMD EPYC).", "RPBE single point, with a search for lower electronic states, in the DFT code, 2 runs (96 atoms): 547 to 587 s each on 8 vCPUs (AMD EPYC).", "r²SCAN relaxation, 8 runs (252 to 253 atoms): 282 to 637 s each on 32 vCPUs (AMD EPYC, Intel Xeon).", "r²SCAN single point, with a search for lower electronic states, in the DFT code (252 atoms): 1,987 s on 32 vCPUs (AMD EPYC).", "r²SCAN single point, with a search for lower electronic states, in the DFT code, 10 runs (252 to 253 atoms): 110 to 213 s each on one H100.", "PBEsol single point, with a search for lower electronic states, in the DFT code, 5 runs (252 to 253 atoms): 61 to 97 s each on one H100.", "RPBE single point, with a search for lower electronic states, in the DFT code, 5 runs (252 to 253 atoms): 62 to 99 s each on one H100.", "r²SCAN relaxation, 8 runs (252 to 253 atoms): 33 to 51 s each on one H100."]}